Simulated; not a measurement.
{"formula": "La2V3Ge4", "space_group": "P2_1/c", "property": "magnetic ground state among collinear orders", "method": {"name": "r²SCAN", "program": "dft", "known_error": "On metals of V to Ni other than oxides and halides in our tests, it told rightly whether a magnet has a net moment or is an antiferromagnet in 82 of 96, made strong magnets' net moments 14% too large on average, and gave moments to 13 of 22 that have no magnetic order. Its competing phases and elements may have used any of our builds. Put on one zero, their energies agreed within 0.13 meV per atom in nine of ten, but about one magnetic run in fifty ended in another state."}, "notes": ["The moments are spins alone, and a site's is that within a sphere whose radius is about 0.4 of its atom's shortest bond.", "A label such as V1 counts that element's sites, in the structure's order.", "Plain r²SCAN's moments in the antiferromagnetic metals that we tested were about right where the measured ones are large, but 1 to 2 μB too high where those are about 2 μB or less. Plain r²SCAN also gives moments, small or large, to many metals that have no magnetic order.", "r²SCAN's large moments on V made several metals' volumes over 5% too large in our tests."], "caution": "Some of these results are doubtful; see the notes after them.", "structure": {"cell": {"a": 7.257, "b": 7.231, "c": 7.165, "beta": 109.61}, "sites": [["La", "4e", 0.3145, 0.1673, 0.4441], ["V", "2a", 0, 0, 0], ["V", "4e", 0.2384, 0.6544, 0.2444], ["Ge", "4e", -0.0088, 0.1405, 0.6325], ["Ge", "4e", 0.3969, 0.5559, 0.6241]], "relaxed_in": "r²SCAN", "starting_structure": "a guess, made by putting other elements into a known structure and scaling its cell"}, "values": {"magnetic_order": "antiferromagnetic", "kind_of_order_is_decided_in_this_method": true, "net_moment_μB_per_formula_unit": 0.0, "site_moments_μB": {"V1": [1.98, -1.98], "V2": [1.84, -1.84], "Ge1": [0.04, -0.04]}, "list_of_orders": [{"order": "the ground state's order (spins opposed in all of the V1–V2 pairs at 3.19 Å, all at 3.25 Å and all of the V2–V2 pairs at 4.74 Å)", "energy_meV_per_magnetic_atom": -54}, {"order": "spins opposed in all of the V1–V2 pairs at 3.19 Å, all at 3.25 Å and none of the V2–V2 pairs at 4.74 Å", "energy_meV_per_magnetic_atom": -51}, {"order": "spins opposed in none of the V1–V2 pairs at 3.19 Å, all at 3.25 Å and all of the V2–V2 pairs at 4.74 Å", "energy_meV_per_magnetic_atom": -42}, {"order": "parallel spins", "energy_meV_per_magnetic_atom": 0}]}, "ground_state": {"method": "r²SCAN", "program": "dft", "energy_above_hull_meV_per_atom": 104}, "notes_on_the_results": {"notes": ["By their coarse meshes of k-points, the list's energies can be several meV off.", "Spins are opposed in all of the V1–V2 pairs at 3.12 Å and in all at 3.21 Å. The spins form alternating (100) layers, 1.6 to 3.6 Å apart.", "This is the lowest state found from 19 collinear starts. The list's distances and energies, per V, are from rougher runs with fewer k-points, on the structure relaxed from parallel spins. With the two compared states relaxed and with the full k-points, this state lies 77 meV per V below parallel spins. The list leaves out further states, from −40 up."]}}